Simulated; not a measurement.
{"formula": "Y4AlSbS9", "space_group": "Aea2", "property": "Bader charges", "method": {"name": "r²SCAN, with Bader's analysis of the density", "program": "our DFT code", "known_error": "In our tests on over 100 crystals, our DFT code's and VASP's mean charges of an element differed by 0.01 e in the median, and by about 0.3 e at most, in perchlorates, where our DFT code's match a calculation with all the electrons."}, "notes": ["Sites are numbered by element in the order of the structure's list, and are given only where an element's atoms differ by 0.05 e or more.", "A Bader charge is not an oxidation state: in a salt it's usually smaller, and in an alloy it also counts how the atoms share the space.", "Our own script averages the atoms' charges, and gives any maximum of the density on a bond between two like atoms of a non-metal or metalloid to those atoms.", "The values leave out spin–orbit coupling.", "The remaining notes are on the crystal's structure and ground state.", "The gap in r²SCAN is typically 20 to 30% too narrow, by our tests."], "values": {"mean_charges_e": {"Y": 2.05, "Al": 2.35, "Sb": 1.24, "S": -1.31}, "charges_of_unlike_sites_e": {"S1": -1.35, "S2": -1.54, "S3": -1.43, "S4": -1.35, "S5": -0.96, "S6": -1.12, "S7": -1.44, "S8": -1.37, "S9": -1.33, "S10": -1.34}, "mean_basin_volumes_Å3": {"Y": 14.6, "Al": 5.2, "Sb": 21.8, "S": 27.3}}, "structure": {"cell": {"a": 13.504, "b": 13.863, "c": 14.129}, "sites": [["Y", "8b", 0.0995, 0.1719, 0], ["Y", "8b", 0.1043, 0.1095, 0.4526], ["Y", "8b", 0.1858, 0.1653, 0.7188], ["Y", "8b", 0.1887, 0.39, 0.4916], ["Al", "8b", 0.0905, 0.3945, 0.2272], ["Sb", "8b", 0.1138, 0.4202, 0.7635], ["S", "4a", 0, 0, 0.0092], ["S", "4a", 0, 0, 0.638], ["S", "8b", 0.0124, 0.1911, 0.8197], ["S", "8b", 0.0697, 0.2538, 0.5745], ["S", "8b", 0.082, 0.0942, 0.2565], ["S", "8b", 0.0992, 0.4096, 0.9363], ["S", "8b", 0.1877, 0.3011, 0.133], ["S", "8b", 0.1962, 0.4852, 0.315], ["S", "8b", 0.2447, 0.2319, 0.3869], ["S", "8b", 0.2465, 0.0579, 0.0709]], "relaxed_in": "r²SCAN", "starting_structure": "a guess, made by putting other elements into another crystal's structure, and relaxing or resizing it with learned potentials"}, "ground_state": {"method": "r²SCAN", "program": "our DFT code", "energy_above_hull_meV_per_atom": 0, "magnetic_order": "none"}, "run_times": {"this_property": ["Our DFT code, r²SCAN single point with Bader charges (60 atoms, 32 k-points): 88 s on 16 vCPUs (Intel Xeon)."]}}